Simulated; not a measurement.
{"series": "Single impacts of H at 5 eV on bare Si₀.₅Ge₀.₅(100), with buckled dimers (p(2×2)), along the normal", "what_changes": "the aim", "about": "These values are gathered from the members' own records, and the series may have further members that aren't given here. A pair of members is compared in the methods that have both. The methods disagree on it if two put it in opposite orders, each by more than any stated margin, and it's otherwise too close to tell if one is within that margin. Signs are counted likewise. A percentage is null where the mean size is within the margin. Agreement between methods doesn't show that they're right.", "quantities": [{"quantity": "the share of its energy that the projectile takes away, in %", "methods_and_checks": ["Each value is from one trajectory of a neutral atom into a slab at rest, by Born–Oppenheimer dynamics in VASP in the functional that is named. It hasn't been checked against measurements. The periodic cells are small, which can change what leaves and the damage. Such cells were tested against much larger ones with Ar, on a learned potential. Where either cell lost an atom off its top, both lost as many in about 70%. The counts of broken bonds differed by 28% of their mean. Bonds are judged by distance."], "members": [{"member": "a point 0.1 Å from the highest Si atom", "note": "In r²SCAN: The H is reflected, and keeps 4.52 eV (90.4% of its energy). Nothing else leaves within 75 fs. No bond is left broken or new.", "r²SCAN": 90.4}, {"member": "point 1 of an evenly scattered sequence", "note": "In r²SCAN: The H is reflected, and keeps 4.65 eV (92.9% of its energy). Nothing else leaves within 98 fs. No bond is left broken or new. Its own record lists a doubt.", "r²SCAN": 92.9}]}, {"quantity": "the projectile's greatest depth beneath the host's highest atom, in Å", "methods_and_checks": ["Each value is from one trajectory of a neutral atom into a slab at rest, by Born–Oppenheimer dynamics in VASP in the functional that is named. It hasn't been checked against measurements."], "members": [{"member": "a point 0.1 Å from the highest Si atom", "r²SCAN": -0.02}, {"member": "point 1 of an evenly scattered sequence", "note": "Its own record lists a doubt.", "r²SCAN": -0.29}]}, {"quantity": "the greatest kinetic energy of any of the slab's atoms, in eV", "methods_and_checks": ["Each value is from one trajectory of a neutral atom into a slab at rest, by Born–Oppenheimer dynamics in VASP in the functional that is named. It hasn't been checked against measurements."], "members": [{"member": "a point 0.1 Å from the highest Si atom", "r²SCAN": 0.59}, {"member": "point 1 of an evenly scattered sequence", "note": "Its own record lists a doubt.", "r²SCAN": 0.22}]}, {"quantity": "the potential energy at the step with the greatest force on the projectile, in eV", "methods_and_checks": ["Single points in VASP on structures from one r²SCAN trajectory for each member, counted from the slab at rest and the projectile far away. All the methods share those structures, and what an impact leaves is partly chance, so their agreement doesn't make a jump between members a trend. No such energy has been checked against a measurement."], "members": [{"member": "a point 0.1 Å from the highest Si atom", "r²SCAN": 4.7, "r²SCAN+rVV10": 4.69, "PBEsol": 4.72, "RPBE": 4.93}, {"member": "point 1 of an evenly scattered sequence", "note": "Its own record lists a doubt.", "r²SCAN": 2.45, "r²SCAN+rVV10": 2.43, "PBEsol": 2.38, "RPBE": 2.7, "HSE06": 2.58}], "agreement": {"margin": 0.2, "all methods": {"on_each_member's_sign": {"agree": 2, "disagree": 0}, "on_each_pair's_order": {"agree": 1, "disagree": 0}}, "r²SCAN+rVV10 against r²SCAN": {"on_each_member's_sign": {"agree": 2, "disagree": 0}, "on_each_pair's_order": {"agree": 1, "disagree": 0}, "mean_difference": -0.015, "mean_absolute_difference_as_percent_of_the_mean_size": 0.4, "mean_absolute_difference_in_changes_between_members_as_percent_of_their_mean_size": 0.4}, "PBEsol against r²SCAN": {"on_each_member's_sign": {"agree": 2, "disagree": 0}, "on_each_pair's_order": {"agree": 1, "disagree": 0}, "mean_difference": -0.025, "mean_absolute_difference_as_percent_of_the_mean_size": 1.3, "mean_absolute_difference_in_changes_between_members_as_percent_of_their_mean_size": 4.0}, "RPBE against r²SCAN": {"on_each_member's_sign": {"agree": 2, "disagree": 0}, "on_each_pair's_order": {"agree": 1, "disagree": 0}, "mean_difference": 0.24, "mean_absolute_difference_as_percent_of_the_mean_size": 6.7, "mean_absolute_difference_in_changes_between_members_as_percent_of_their_mean_size": 0.9}}}]}